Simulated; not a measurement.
{"series": "Thermal ALD on NiSi₂(111) from Ni(CO)4", "what_changes": "the co-reactant", "about": "These values are gathered from the members' own records, and the series may have further members that aren't given here. A pair of members is compared in the methods that have both. The methods disagree on it if two put it in opposite orders, each by more than any stated margin, and it's otherwise too close to tell if one is within that margin. Signs are counted likewise. A percentage is null where the mean size is within the margin. Agreement between methods doesn't show that they're right.", "quantities": [{"quantity": "the lowest temperature at which the film grows, limited or not, in K", "methods_and_checks": ["Our own mean-field simulations of thermal ALD on one face of the film, every 25 °C from 50 to 650 °C, with rate constants from plane-wave DFT: rev-vdW-DF2's structures and vibrations, and each functional's single points. Doses are 10 Pa of the precursor for 2 s and 100 Pa of each co-reactant for 10 s. optB88-vdW is close kin to rev-vdW-DF2, and RPBE has no dispersion, which can give a molecule a false barrier to landing. The model has only the film's own surface and buries free carbon only where a quantity says so, so it can miss the decomposition that ends a real window. It assumes that by-products never return, so that an uphill cycle can run, that a dose of Si or B limits itself, and that just one layer of a compound film can react in a cycle, and mixes freely. It also assumes that H and a co-reactant's own species don't crowd the precursor's, though in DFT's layers they do. Many windows rest on that, so a note gives rev-vdW-DF2's value with shared crowding where it differs. Each cycle has its own list of steps, whose choice can change a carbon-bearing precursor's growth hundreds of times, and decide whether there is any. A full layer can jam, since a step's products need their whole size in it, which can give a false lack of growth. Growth can be very sensitive to those sizes: making one residue 7% smaller cut one cycle's a hundredfold, and giving fragments that differ only in H their own sizes, in place of one, moved some onsets by over 200 K, in several functionals alike. Growth counts as the film's where it's near its composition, the precursor doesn't go on depositing with its residues, and no one foreign solid stays favoured, with over one atom a nm² of its foreign elements on the face, through all the doses (in unlimited growth, the precursor's) of the last cycle, or of most of the last ones where they swing. One usually is after some dose, so a real film may be impure. Growth doesn't count as self-limited where a longer dose of the precursor, or of a co-reactant with Al or Zn, was found to raise the deposit steeply, to several layers. All four functionals put every checked deposition from a halide, a carbonyl or RuO4 too far uphill, by about half of its enthalpy's mean size, so a lack of growth, or etching, may be false even where they agree. This model missed our pass mark against published processes (70% of each outcome right, and temperatures within 50 K, better than guessing their median and 75% in order). So did an earlier version, whose cases guided its changes. It ran at its own doses, on flat faces, and is fitted to no case, but wasn't built blind to any. Growth counted, self-limited or not, at any temperature that the paper tried, unless one foreign solid stayed favoured. The figures are rev-vdW-DF2's. Its new cases are too few for a pass. Of 6 processes that grew the metal, it grew it in 3, but all of those are just old cases with one more dose. In 6 that grew an oxide or a nitride, it grew no metal, but nothing else either. For 7 precursors, its temperatures of decomposition were a mean 219 K from the published ones (42% of the absolute temperature; +162 K with its sign), or 120 K (23%; +40 K) if their carbon can become graphite, against 85 K for guessing their median. Many of the published ones are only upper bounds, and one is disputed. On the old cases, which are no test of the changes, it grew the metal in 19 of the 24 that did (RPBE in 4, and rev-vdW-DF2 in 2 if every adsorbate crowds every other), and wrongly in 3 of the 11 that didn't. It was off by 78 K (16%; +58 K) in 18 lowest reported temperatures of growth, against 47 K for guessing, and by 267 K (50%; +255 K) in 8 of decomposition, or 126 K (24%; +37 K) with graphite, against 86 K. Temperatures outside 50 to 650 °C count as those ends, and without graphite 9 of the 15 precursors didn't decompose below 650 °C. Most of the processes that grew the metal burn the ligands of Ru, Rh or Ir, and none confirms the model's growth from a chloride, or of a silicide or an aluminide. The model also missed our pass mark on published processes for Co, Cu, Ni, Pt, W and four nitrides, with no silicide or aluminide among them. They were listed beforehand, but the model was then changed after runs on closely related cycles, and a few weren't calculated. In rev-vdW-DF2 it grew the metal in 13 of 15 that did (7 if every adsorbate crowds every other, and 4 in RPBE), though two of those were only a Cu precursor's own decomposition. The count stayed at 13 until more of nitrogen's steps were added, which made it 14, but that came after these results had been seen, so the gain is no test. It grew the metal in just 2 of 12 more that had been set aside as poorer tests. It grew a conducting nitride in 2 of 10 that did, and only from 450 °C. Of 28 that gave an oxide, another nitride or nothing, it wrongly grew the conductor in 11 (4 with that crowding), and nothing in 14. With O₂ or O₃ as the only co-reactant, all 12 processes of Co, Cu, Ni and W really gave oxides, but it gave the metal in 7. It was off by a mean 122 K (23% of the absolute temperature; +89 K with its sign) in 11 lowest reported temperatures of growth, most of all on the nitrides, against 79 K for guessing their median. In 11 temperatures of decomposition, many only bounds and none on Cu or Ni, it was off by 264 K (51%; +264 K), or 135 K (26%; +84 K) with graphite, against 66 K. Those figures count as 650 °C the 2 that didn't grow below that, and the 7 that didn't decompose (1 with graphite)."], "members": [{"member": "Si2Cl6 and then H2", "note": "None up to 923 K in rev-vdW-DF2, r²SCAN+rVV10, optB88-vdW and RPBE. Any metal from the precursor by itself grows at this compound face's rates, though it would soon cover the face, so such growth may be false. The precursor's carbon has no sink in the model's main runs, so any that stays shuts the face, and limits the growth by assumption. A lack of deposition by the precursor alone, or a window's upper end, is therefore no sign that it's stable. In the other limit, if its carbon can also become graphite with no barrier, which may be too easy, the precursor alone first goes on depositing at 275 °C in rev-vdW-DF2. Only bare C atoms and chains become graphite, so any other fragments can jam the face, and delay that by over 100 K. Near or below the simulated amounts of Ni*, DFT's layers rebuild the face or react, so their saturation is unsure, and a real face may go on reacting."}, {"member": "Si2H6", "note": "None up to 923 K in RPBE. With shared crowding, none. The cycles already deposit from 448 K in rev-vdW-DF2 (solid SiO2), 473 K in r²SCAN+rVV10 (solid SiO2) and 423 K in optB88-vdW (solid SiO2), and only the favouring of that solid keeps this from counting. How much of it would form wasn't calculated. Any metal from the precursor by itself grows at this compound face's rates, though it would soon cover the face, so such growth may be false. At 225 °C in rev-vdW-DF2 the deposit rises in step with the precursor's dose, though the precursor alone deposits almost nothing. That run has only the shared steps, and may crowd the precursor's own O, N or Si differently, so either result may be false. The precursor's carbon has no sink in the model's main runs, so any that stays shuts the face, and limits the growth by assumption. A lack of deposition by the precursor alone, or a window's upper end, is therefore no sign that it's stable. In the other limit, if its carbon can also become graphite with no barrier, which may be too easy, the precursor alone first goes on depositing at 275 °C in rev-vdW-DF2. Only bare C atoms and chains become graphite, so any other fragments can jam the face, and delay that by over 100 K.", "rev-vdW-DF2": 473.0, "r²SCAN+rVV10": 523.0, "optB88-vdW": 448.0}, {"member": "Si3H8", "note": "None up to 923 K in RPBE. With shared crowding, none. The cycles already deposit from 448 K in rev-vdW-DF2 (solid SiO2), 473 K in r²SCAN+rVV10 (solid SiO2) and 423 K in optB88-vdW (solid SiO2), and only the favouring of that solid keeps this from counting. How much of it would form wasn't calculated. Any metal from the precursor by itself grows at this compound face's rates, though it would soon cover the face, so such growth may be false. At 225 to 250 °C in rev-vdW-DF2; 200 °C in optB88-vdW the deposit rises in step with the precursor's dose, though the precursor alone deposits almost nothing. That run has only the shared steps, and may crowd the precursor's own O, N or Si differently, so either result may be false. The precursor's carbon has no sink in the model's main runs, so any that stays shuts the face, and limits the growth by assumption. A lack of deposition by the precursor alone, or a window's upper end, is therefore no sign that it's stable. In the other limit, if its carbon can also become graphite with no barrier, which may be too easy, the precursor alone first goes on depositing at 275 °C in rev-vdW-DF2. Only bare C atoms and chains become graphite, so any other fragments can jam the face, and delay that by over 100 K.", "rev-vdW-DF2": 473.0, "r²SCAN+rVV10": 523.0, "optB88-vdW": 448.0}, {"member": "SiCl4 and then H2", "note": "None up to 923 K in rev-vdW-DF2, r²SCAN+rVV10, optB88-vdW and RPBE. Any metal from the precursor by itself grows at this compound face's rates, though it would soon cover the face, so such growth may be false. The precursor's carbon has no sink in the model's main runs, so any that stays shuts the face, and limits the growth by assumption. A lack of deposition by the precursor alone, or a window's upper end, is therefore no sign that it's stable. In the other limit, if its carbon can also become graphite with no barrier, which may be too easy, the precursor alone first goes on depositing at 275 °C in rev-vdW-DF2. Only bare C atoms and chains become graphite, so any other fragments can jam the face, and delay that by over 100 K. Near or below the simulated amounts of Ni*, DFT's layers rebuild the face or react, so their saturation is unsure, and a real face may go on reacting."}, {"member": "SiH2Cl2", "note": "None up to 923 K in RPBE. With shared crowding, none. Any metal from the precursor by itself grows at this compound face's rates, though it would soon cover the face, so such growth may be false. The precursor's carbon has no sink in the model's main runs, so any that stays shuts the face, and limits the growth by assumption. A lack of deposition by the precursor alone, or a window's upper end, is therefore no sign that it's stable. In the other limit, if its carbon can also become graphite with no barrier, which may be too easy, the precursor alone first goes on depositing at 275 °C in rev-vdW-DF2. Only bare C atoms and chains become graphite, so any other fragments can jam the face, and delay that by over 100 K. Near or below the simulated amounts of Ni* and Cl*, DFT's layers rebuild the face or react, so their saturation is unsure, and a real face may go on reacting.", "rev-vdW-DF2": 673.0, "r²SCAN+rVV10": 848.0, "optB88-vdW": 723.0}, {"member": "SiH2I2", "note": "None up to 923 K in RPBE. With shared crowding, none. Any metal from the precursor by itself grows at this compound face's rates, though it would soon cover the face, so such growth may be false. The precursor's carbon has no sink in the model's main runs, so any that stays shuts the face, and limits the growth by assumption. A lack of deposition by the precursor alone, or a window's upper end, is therefore no sign that it's stable. In the other limit, if its carbon can also become graphite with no barrier, which may be too easy, the precursor alone first goes on depositing at 275 °C in rev-vdW-DF2. Only bare C atoms and chains become graphite, so any other fragments can jam the face, and delay that by over 100 K. Near or below the simulated amounts of Ni*, DFT's layers rebuild the face or react, so their saturation is unsure, and a real face may go on reacting.", "rev-vdW-DF2": 573.0, "r²SCAN+rVV10": 773.0, "optB88-vdW": 573.0}, {"member": "SiH3CH3", "note": "None up to 923 K in RPBE. With shared crowding, none. The cycles already deposit from 648 K in rev-vdW-DF2 (solid C), 673 K in r²SCAN+rVV10 (solid C) and 648 K in optB88-vdW (solid C), and only the favouring of that solid keeps this from counting. How much of it would form wasn't calculated. Any metal from the precursor by itself grows at this compound face's rates, though it would soon cover the face, so such growth may be false. The precursor's carbon has no sink in the model's main runs, so any that stays shuts the face, and limits the growth by assumption. A lack of deposition by the precursor alone, or a window's upper end, is therefore no sign that it's stable. In the other limit, if its carbon can also become graphite with no barrier, which may be too easy, the precursor alone first goes on depositing at 275 °C in rev-vdW-DF2. Only bare C atoms and chains become graphite, so any other fragments can jam the face, and delay that by over 100 K. At 450 °C in r²SCAN+rVV10 the cycles don't settle, but swing, and their mean is given. Such swings need the model's uniform layer, and may not be real. Near or below the simulated amounts of CH3*, DFT's layers rebuild the face or react, so their saturation is unsure, and a real face may go on reacting.", "rev-vdW-DF2": 698.0, "r²SCAN+rVV10": 723.0, "optB88-vdW": 798.0}, {"member": "SiH3Cl", "note": "None up to 923 K in RPBE. With shared crowding, none. Any metal from the precursor by itself grows at this compound face's rates, though it would soon cover the face, so such growth may be false. The precursor's carbon has no sink in the model's main runs, so any that stays shuts the face, and limits the growth by assumption. A lack of deposition by the precursor alone, or a window's upper end, is therefore no sign that it's stable. In the other limit, if its carbon can also become graphite with no barrier, which may be too easy, the precursor alone first goes on depositing at 275 °C in rev-vdW-DF2. Only bare C atoms and chains become graphite, so any other fragments can jam the face, and delay that by over 100 K. Near or below the simulated amounts of Ni* and Cl*, DFT's layers rebuild the face or react, so their saturation is unsure, and a real face may go on reacting.", "rev-vdW-DF2": 523.0, "r²SCAN+rVV10": 698.0, "optB88-vdW": 573.0}, {"member": "SiH3N(CH3)2", "note": "None up to 923 K in RPBE. With shared crowding, none. The cycles already deposit from 448 K in rev-vdW-DF2 (solid SiO2), 473 K in r²SCAN+rVV10 (solid SiO2) and 423 K in optB88-vdW (solid SiO2), and only the favouring of that solid keeps this from counting. How much of it would form wasn't calculated. Any metal from the precursor by itself grows at this compound face's rates, though it would soon cover the face, so such growth may be false. At 225 to 250 °C in rev-vdW-DF2; 250 °C in r²SCAN+rVV10; 200 °C in optB88-vdW the deposit rises in step with the precursor's dose, though the precursor alone deposits almost nothing. That run has only the shared steps, and may crowd the precursor's own O, N or Si differently, so either result may be false. The precursor's carbon has no sink in the model's main runs, so any that stays shuts the face, and limits the growth by assumption. A lack of deposition by the precursor alone, or a window's upper end, is therefore no sign that it's stable. In the other limit, if its carbon can also become graphite with no barrier, which may be too easy, the precursor alone first goes on depositing at 275 °C in rev-vdW-DF2. Only bare C atoms and chains become graphite, so any other fragments can jam the face, and delay that by over 100 K.", "rev-vdW-DF2": 473.0, "r²SCAN+rVV10": 523.0, "optB88-vdW": 448.0}, {"member": "SiH4", "note": "None up to 923 K in RPBE. With shared crowding, 573 K. Any metal from the precursor by itself grows at this compound face's rates, though it would soon cover the face, so such growth may be false. The precursor's carbon has no sink in the model's main runs, so any that stays shuts the face, and limits the growth by assumption. A lack of deposition by the precursor alone, or a window's upper end, is therefore no sign that it's stable. In the other limit, if its carbon can also become graphite with no barrier, which may be too easy, the precursor alone first goes on depositing at 275 °C in rev-vdW-DF2. Only bare C atoms and chains become graphite, so any other fragments can jam the face, and delay that by over 100 K. Near or below the simulated amounts of Ni*, DFT's layers rebuild the face or react, so their saturation is unsure, and a real face may go on reacting.", "rev-vdW-DF2": 648.0, "r²SCAN+rVV10": 623.0, "optB88-vdW": 773.0}, {"member": "SiH4 and then H2", "note": "None up to 923 K in RPBE. With shared crowding, 573 K. Any metal from the precursor by itself grows at this compound face's rates, though it would soon cover the face, so such growth may be false. The precursor's carbon has no sink in the model's main runs, so any that stays shuts the face, and limits the growth by assumption. A lack of deposition by the precursor alone, or a window's upper end, is therefore no sign that it's stable. In the other limit, if its carbon can also become graphite with no barrier, which may be too easy, the precursor alone first goes on depositing at 275 °C in rev-vdW-DF2. Only bare C atoms and chains become graphite, so any other fragments can jam the face, and delay that by over 100 K. Near or below the simulated amounts of Ni*, DFT's layers rebuild the face or react, so their saturation is unsure, and a real face may go on reacting.", "rev-vdW-DF2": 648.0, "r²SCAN+rVV10": 623.0, "optB88-vdW": 773.0}, {"member": "SiHCl3 and then H2", "note": "None up to 923 K in rev-vdW-DF2, r²SCAN+rVV10, optB88-vdW and RPBE. Any metal from the precursor by itself grows at this compound face's rates, though it would soon cover the face, so such growth may be false. The precursor's carbon has no sink in the model's main runs, so any that stays shuts the face, and limits the growth by assumption. A lack of deposition by the precursor alone, or a window's upper end, is therefore no sign that it's stable. In the other limit, if its carbon can also become graphite with no barrier, which may be too easy, the precursor alone first goes on depositing at 275 °C in rev-vdW-DF2. Only bare C atoms and chains become graphite, so any other fragments can jam the face, and delay that by over 100 K. Near or below the simulated amounts of Ni* and Cl*, DFT's layers rebuild the face or react, so their saturation is unsure, and a real face may go on reacting."}], "agreement": {"margin": 25.0, "all methods": {"on_each_member's_sign": {"agree": 9, "disagree": 0}, "on_each_pair's_order": {"agree": 20, "disagree": 8, "too_close_to_tell": 8}}, "r²SCAN+rVV10 against rev-vdW-DF2": {"on_each_member's_sign": {"agree": 9, "disagree": 0}, "on_each_pair's_order": {"agree": 23, "disagree": 5, "too_close_to_tell": 8}, "mean_difference": 75.0, "mean_absolute_difference_as_percent_of_the_mean_size": 15.0, "mean_absolute_difference_in_changes_between_members_as_percent_of_their_mean_size": 91.1}, "optB88-vdW against rev-vdW-DF2": {"on_each_member's_sign": {"agree": 9, "disagree": 0}, "on_each_pair's_order": {"agree": 26, "disagree": 0, "too_close_to_tell": 10}, "mean_difference": 41.7, "mean_absolute_difference_as_percent_of_the_mean_size": 10.1, "mean_absolute_difference_in_changes_between_members_as_percent_of_their_mean_size": 68.4}}}, {"quantity": "the width of the film's window of self-limited growth up to 400 °C, in K (25 for each temperature in it)", "methods_and_checks": ["Our own mean-field simulations of thermal ALD on one face of the film, every 25 °C from 50 to 650 °C, with rate constants from plane-wave DFT: rev-vdW-DF2's structures and vibrations, and each functional's single points. Doses are 10 Pa of the precursor for 2 s and 100 Pa of each co-reactant for 10 s. optB88-vdW is close kin to rev-vdW-DF2, and RPBE has no dispersion, which can give a molecule a false barrier to landing. The model has only the film's own surface and buries free carbon only where a quantity says so, so it can miss the decomposition that ends a real window. It assumes that by-products never return, so that an uphill cycle can run, that a dose of Si or B limits itself, and that just one layer of a compound film can react in a cycle, and mixes freely. It also assumes that H and a co-reactant's own species don't crowd the precursor's, though in DFT's layers they do. Many windows rest on that, so a note gives rev-vdW-DF2's value with shared crowding where it differs. Each cycle has its own list of steps, whose choice can change a carbon-bearing precursor's growth hundreds of times, and decide whether there is any. A full layer can jam, since a step's products need their whole size in it, which can give a false lack of growth. Growth can be very sensitive to those sizes: making one residue 7% smaller cut one cycle's a hundredfold, and giving fragments that differ only in H their own sizes, in place of one, moved some onsets by over 200 K, in several functionals alike. Growth counts as the film's where it's near its composition, the precursor doesn't go on depositing with its residues, and no one foreign solid stays favoured, with over one atom a nm² of its foreign elements on the face, through all the doses (in unlimited growth, the precursor's) of the last cycle, or of most of the last ones where they swing. One usually is after some dose, so a real film may be impure. Growth doesn't count as self-limited where a longer dose of the precursor, or of a co-reactant with Al or Zn, was found to raise the deposit steeply, to several layers. All four functionals put every checked deposition from a halide, a carbonyl or RuO4 too far uphill, by about half of its enthalpy's mean size, so a lack of growth, or etching, may be false even where they agree. This model missed our pass mark against published processes (70% of each outcome right, and temperatures within 50 K, better than guessing their median and 75% in order). So did an earlier version, whose cases guided its changes. It ran at its own doses, on flat faces, and is fitted to no case, but wasn't built blind to any. Growth counted, self-limited or not, at any temperature that the paper tried, unless one foreign solid stayed favoured. The figures are rev-vdW-DF2's. Its new cases are too few for a pass. Of 6 processes that grew the metal, it grew it in 3, but all of those are just old cases with one more dose. In 6 that grew an oxide or a nitride, it grew no metal, but nothing else either. For 7 precursors, its temperatures of decomposition were a mean 219 K from the published ones (42% of the absolute temperature; +162 K with its sign), or 120 K (23%; +40 K) if their carbon can become graphite, against 85 K for guessing their median. Many of the published ones are only upper bounds, and one is disputed. On the old cases, which are no test of the changes, it grew the metal in 19 of the 24 that did (RPBE in 4, and rev-vdW-DF2 in 2 if every adsorbate crowds every other), and wrongly in 3 of the 11 that didn't. It was off by 78 K (16%; +58 K) in 18 lowest reported temperatures of growth, against 47 K for guessing, and by 267 K (50%; +255 K) in 8 of decomposition, or 126 K (24%; +37 K) with graphite, against 86 K. Temperatures outside 50 to 650 °C count as those ends, and without graphite 9 of the 15 precursors didn't decompose below 650 °C. Most of the processes that grew the metal burn the ligands of Ru, Rh or Ir, and none confirms the model's growth from a chloride, or of a silicide or an aluminide. The model also missed our pass mark on published processes for Co, Cu, Ni, Pt, W and four nitrides, with no silicide or aluminide among them. They were listed beforehand, but the model was then changed after runs on closely related cycles, and a few weren't calculated. In rev-vdW-DF2 it grew the metal in 13 of 15 that did (7 if every adsorbate crowds every other, and 4 in RPBE), though two of those were only a Cu precursor's own decomposition. The count stayed at 13 until more of nitrogen's steps were added, which made it 14, but that came after these results had been seen, so the gain is no test. It grew the metal in just 2 of 12 more that had been set aside as poorer tests. It grew a conducting nitride in 2 of 10 that did, and only from 450 °C. Of 28 that gave an oxide, another nitride or nothing, it wrongly grew the conductor in 11 (4 with that crowding), and nothing in 14. With O₂ or O₃ as the only co-reactant, all 12 processes of Co, Cu, Ni and W really gave oxides, but it gave the metal in 7. It was off by a mean 122 K (23% of the absolute temperature; +89 K with its sign) in 11 lowest reported temperatures of growth, most of all on the nitrides, against 79 K for guessing their median. In 11 temperatures of decomposition, many only bounds and none on Cu or Ni, it was off by 264 K (51%; +264 K), or 135 K (26%; +84 K) with graphite, against 66 K. Those figures count as 650 °C the 2 that didn't grow below that, and the 7 that didn't decompose (1 with graphite)."], "members": [{"member": "Si2Cl6 and then H2", "note": "Any metal from the precursor by itself grows at this compound face's rates, though it would soon cover the face, so such growth may be false. The precursor's carbon has no sink in the model's main runs, so any that stays shuts the face, and limits the growth by assumption. A lack of deposition by the precursor alone, or a window's upper end, is therefore no sign that it's stable. In the other limit, if its carbon can also become graphite with no barrier, which may be too easy, the precursor alone first goes on depositing at 275 °C in rev-vdW-DF2. Only bare C atoms and chains become graphite, so any other fragments can jam the face, and delay that by over 100 K. Near or below the simulated amounts of Ni*, DFT's layers rebuild the face or react, so their saturation is unsure, and a real face may go on reacting.", "rev-vdW-DF2": 0.0, "r²SCAN+rVV10": 0.0, "optB88-vdW": 0.0, "RPBE": 0.0}, {"member": "Si2H6", "note": "With shared crowding, 0 K. Any metal from the precursor by itself grows at this compound face's rates, though it would soon cover the face, so such growth may be false. At 225 °C in rev-vdW-DF2 the deposit rises in step with the precursor's dose, though the precursor alone deposits almost nothing. That run has only the shared steps, and may crowd the precursor's own O, N or Si differently, so either result may be false. The precursor's carbon has no sink in the model's main runs, so any that stays shuts the face, and limits the growth by assumption. A lack of deposition by the precursor alone, or a window's upper end, is therefore no sign that it's stable. In the other limit, if its carbon can also become graphite with no barrier, which may be too easy, the precursor alone first goes on depositing at 275 °C in rev-vdW-DF2. Only bare C atoms and chains become graphite, so any other fragments can jam the face, and delay that by over 100 K.", "rev-vdW-DF2": 25.0, "r²SCAN+rVV10": 25.0, "RPBE": 0.0}, {"member": "Si3H8", "note": "With shared crowding, 0 K. Any metal from the precursor by itself grows at this compound face's rates, though it would soon cover the face, so such growth may be false. At 225 to 250 °C in rev-vdW-DF2; 200 °C in optB88-vdW the deposit rises in step with the precursor's dose, though the precursor alone deposits almost nothing. That run has only the shared steps, and may crowd the precursor's own O, N or Si differently, so either result may be false. The precursor's carbon has no sink in the model's main runs, so any that stays shuts the face, and limits the growth by assumption. A lack of deposition by the precursor alone, or a window's upper end, is therefore no sign that it's stable. In the other limit, if its carbon can also become graphite with no barrier, which may be too easy, the precursor alone first goes on depositing at 275 °C in rev-vdW-DF2. Only bare C atoms and chains become graphite, so any other fragments can jam the face, and delay that by over 100 K.", "rev-vdW-DF2": 25.0, "r²SCAN+rVV10": 0.0, "optB88-vdW": 25.0, "RPBE": 0.0}, {"member": "SiCl4 and then H2", "note": "Any metal from the precursor by itself grows at this compound face's rates, though it would soon cover the face, so such growth may be false. The precursor's carbon has no sink in the model's main runs, so any that stays shuts the face, and limits the growth by assumption. A lack of deposition by the precursor alone, or a window's upper end, is therefore no sign that it's stable. In the other limit, if its carbon can also become graphite with no barrier, which may be too easy, the precursor alone first goes on depositing at 275 °C in rev-vdW-DF2. Only bare C atoms and chains become graphite, so any other fragments can jam the face, and delay that by over 100 K. Near or below the simulated amounts of Ni*, DFT's layers rebuild the face or react, so their saturation is unsure, and a real face may go on reacting.", "rev-vdW-DF2": 0.0, "r²SCAN+rVV10": 0.0, "optB88-vdW": 0.0, "RPBE": 0.0}, {"member": "SiH2Cl2", "note": "Any metal from the precursor by itself grows at this compound face's rates, though it would soon cover the face, so such growth may be false. The precursor's carbon has no sink in the model's main runs, so any that stays shuts the face, and limits the growth by assumption. A lack of deposition by the precursor alone, or a window's upper end, is therefore no sign that it's stable. In the other limit, if its carbon can also become graphite with no barrier, which may be too easy, the precursor alone first goes on depositing at 275 °C in rev-vdW-DF2. Only bare C atoms and chains become graphite, so any other fragments can jam the face, and delay that by over 100 K. Near or below the simulated amounts of Ni* and Cl*, DFT's layers rebuild the face or react, so their saturation is unsure, and a real face may go on reacting.", "rev-vdW-DF2": 0.0, "r²SCAN+rVV10": 0.0, "optB88-vdW": 0.0, "RPBE": 0.0}, {"member": "SiH2I2", "note": "Any metal from the precursor by itself grows at this compound face's rates, though it would soon cover the face, so such growth may be false. The precursor's carbon has no sink in the model's main runs, so any that stays shuts the face, and limits the growth by assumption. A lack of deposition by the precursor alone, or a window's upper end, is therefore no sign that it's stable. In the other limit, if its carbon can also become graphite with no barrier, which may be too easy, the precursor alone first goes on depositing at 275 °C in rev-vdW-DF2. Only bare C atoms and chains become graphite, so any other fragments can jam the face, and delay that by over 100 K. Near or below the simulated amounts of Ni*, DFT's layers rebuild the face or react, so their saturation is unsure, and a real face may go on reacting.", "rev-vdW-DF2": 0.0, "r²SCAN+rVV10": 0.0, "optB88-vdW": 0.0, "RPBE": 0.0}, {"member": "SiH3CH3", "note": "Any metal from the precursor by itself grows at this compound face's rates, though it would soon cover the face, so such growth may be false. The precursor's carbon has no sink in the model's main runs, so any that stays shuts the face, and limits the growth by assumption. A lack of deposition by the precursor alone, or a window's upper end, is therefore no sign that it's stable. In the other limit, if its carbon can also become graphite with no barrier, which may be too easy, the precursor alone first goes on depositing at 275 °C in rev-vdW-DF2. Only bare C atoms and chains become graphite, so any other fragments can jam the face, and delay that by over 100 K. At 450 °C in r²SCAN+rVV10 the cycles don't settle, but swing, and their mean is given. Such swings need the model's uniform layer, and may not be real. Near or below the simulated amounts of CH3*, DFT's layers rebuild the face or react, so their saturation is unsure, and a real face may go on reacting.", "rev-vdW-DF2": 0.0, "r²SCAN+rVV10": 0.0, "optB88-vdW": 0.0, "RPBE": 0.0}, {"member": "SiH3Cl", "note": "With shared crowding, 0 K. Any metal from the precursor by itself grows at this compound face's rates, though it would soon cover the face, so such growth may be false. The precursor's carbon has no sink in the model's main runs, so any that stays shuts the face, and limits the growth by assumption. A lack of deposition by the precursor alone, or a window's upper end, is therefore no sign that it's stable. In the other limit, if its carbon can also become graphite with no barrier, which may be too easy, the precursor alone first goes on depositing at 275 °C in rev-vdW-DF2. Only bare C atoms and chains become graphite, so any other fragments can jam the face, and delay that by over 100 K. Near or below the simulated amounts of Ni* and Cl*, DFT's layers rebuild the face or react, so their saturation is unsure, and a real face may go on reacting.", "r²SCAN+rVV10": 0.0, "optB88-vdW": 0.0, "RPBE": 0.0}, {"member": "SiH3N(CH3)2", "note": "With shared crowding, 0 K. Any metal from the precursor by itself grows at this compound face's rates, though it would soon cover the face, so such growth may be false. At 225 to 250 °C in rev-vdW-DF2; 250 °C in r²SCAN+rVV10; 200 °C in optB88-vdW the deposit rises in step with the precursor's dose, though the precursor alone deposits almost nothing. That run has only the shared steps, and may crowd the precursor's own O, N or Si differently, so either result may be false. The precursor's carbon has no sink in the model's main runs, so any that stays shuts the face, and limits the growth by assumption. A lack of deposition by the precursor alone, or a window's upper end, is therefore no sign that it's stable. In the other limit, if its carbon can also become graphite with no barrier, which may be too easy, the precursor alone first goes on depositing at 275 °C in rev-vdW-DF2. Only bare C atoms and chains become graphite, so any other fragments can jam the face, and delay that by over 100 K.", "rev-vdW-DF2": 25.0, "r²SCAN+rVV10": 0.0, "optB88-vdW": 25.0, "RPBE": 0.0}, {"member": "SiH4", "note": "With shared crowding, 25 K. Any metal from the precursor by itself grows at this compound face's rates, though it would soon cover the face, so such growth may be false. The precursor's carbon has no sink in the model's main runs, so any that stays shuts the face, and limits the growth by assumption. A lack of deposition by the precursor alone, or a window's upper end, is therefore no sign that it's stable. In the other limit, if its carbon can also become graphite with no barrier, which may be too easy, the precursor alone first goes on depositing at 275 °C in rev-vdW-DF2. Only bare C atoms and chains become graphite, so any other fragments can jam the face, and delay that by over 100 K. Near or below the simulated amounts of Ni*, DFT's layers rebuild the face or react, so their saturation is unsure, and a real face may go on reacting.", "rev-vdW-DF2": 0.0, "r²SCAN+rVV10": 0.0, "optB88-vdW": 0.0, "RPBE": 0.0}, {"member": "SiH4 and then H2", "note": "With shared crowding, 25 K. Any metal from the precursor by itself grows at this compound face's rates, though it would soon cover the face, so such growth may be false. The precursor's carbon has no sink in the model's main runs, so any that stays shuts the face, and limits the growth by assumption. A lack of deposition by the precursor alone, or a window's upper end, is therefore no sign that it's stable. In the other limit, if its carbon can also become graphite with no barrier, which may be too easy, the precursor alone first goes on depositing at 275 °C in rev-vdW-DF2. Only bare C atoms and chains become graphite, so any other fragments can jam the face, and delay that by over 100 K. Near or below the simulated amounts of Ni*, DFT's layers rebuild the face or react, so their saturation is unsure, and a real face may go on reacting.", "rev-vdW-DF2": 0.0, "r²SCAN+rVV10": 0.0, "optB88-vdW": 0.0, "RPBE": 0.0}, {"member": "SiHCl3 and then H2", "note": "Any metal from the precursor by itself grows at this compound face's rates, though it would soon cover the face, so such growth may be false. The precursor's carbon has no sink in the model's main runs, so any that stays shuts the face, and limits the growth by assumption. A lack of deposition by the precursor alone, or a window's upper end, is therefore no sign that it's stable. In the other limit, if its carbon can also become graphite with no barrier, which may be too easy, the precursor alone first goes on depositing at 275 °C in rev-vdW-DF2. Only bare C atoms and chains become graphite, so any other fragments can jam the face, and delay that by over 100 K. Near or below the simulated amounts of Ni* and Cl*, DFT's layers rebuild the face or react, so their saturation is unsure, and a real face may go on reacting.", "rev-vdW-DF2": 0.0, "r²SCAN+rVV10": 0.0, "optB88-vdW": 0.0, "RPBE": 0.0}]}]}